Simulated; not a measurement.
{"material": "R-3m KLaS₂(0001) on R-3c Ga₂O₃(0001)", "family": "junctions of semiconductors and insulators", "design": {"substrate": "Ga2O3 R-3c", "film": "KLaS2", "fit": 1}, "method": "One abrupt interface between two stoichiometric slabs in vacuum, at 0 K, with the film strained to the substrate. Indices are on the axes of each space group's standard setting. Each crystal was relaxed beforehand in r²SCAN+rVV10 in VASP. The learned potential PET-MAD ranked its faces and endings, and with D3 chose the arrangement, and but for magnetic metals and some other magnets set the film's thinning and inner displacements and each slab's far face, which DFT holds as they are. r²SCAN+rVV10 in our DFT code (PAW, 480 eV, dipole correction) relaxed up to 6 Å on each side of the interface, and the same atoms of each slab alone, for up to three pairs of endings. The values are those of the pair with the highest work of separation less the cost of its two cuts, which is the potential's less what the bare slabs gain in DFT. Band edges are those of the unstrained bulk crystals in HSE06, plus any spin–orbit shift from r²SCAN in VASP, lined up by the atoms' potentials in each slab's middle, and followed to the interface along any field there.", "check_against_measurements": {"summary": "The valence offsets were compared with published measurements on 103 pairs, whatever face was measured, and the conduction offsets on 40, many of them derived from measured gaps. They were 0.91 and 0.93 eV off (root mean square). Half of the valence offsets were within 0.38 eV, but 19 missed by over 1 eV, and the worst by 3.9 eV. Sorted afterwards, those with a face that is said to be made neutral by a partly filled plane, or with a warning of a field, did no better than predicting no change, and those with a gap of over 6 eV were about 1.2 eV off. The work and the dipole are unchecked. About a fifth of the library was added after this comparison: most of its magnets, ordered alloys and semimetals, every crystal of over 24 atoms, and those with Pr, Nd or a noble gas.", "properties": {"valence offset": {"bar": "missed, with a mean error in a change of 0.92 eV, against a bar of 0.35 and 1.76 for predicting no change", "least_change_taken_as_resolved": "0.95 eV"}, "conduction offset": {"bar": "missed, with a mean error in a change of 0.70 eV, against a bar of 0.35 and 1.42 for predicting no change", "least_change_taken_as_resolved": "0.95 eV"}}}, "known_limit": "Our DFT code often warns that a k-mesh, which is shifted off Γ, lacks the crystal's symmetry. For 107 bulk crystals with that warning, the HSE06 gaps were within 0.1 eV of VASP's. Its effect on the slabs is untested.", "warnings": ["Nothing tests how far the two crystals would react in time, or whether this interface could be grown. Other faces, endings or oxygen contents can give very different values."], "caution": "Some of these results are doubtful; see the notes after them.", "substrate": {"formula": "Ga2O3", "space_group": "R-3c", "lattice_lengths_A": [4.985, 4.985, 13.421], "face": "(0001)", "cells_in_the_ending": 1, "outer_planes_before_relaxing": "Ga, O₃ at 0.8 Å, Ga at 1.6 Å, Ga at 2.2 Å", "on_the_relaxed_bare_face": "each element's outermost atom lies at a depth of 0.0 Å for Ga and 0.1 Å for O", "hse06_gap_eV": 4.63, "r2scan_rvv10_gap_without_spin_orbit_coupling_eV": 3.53, "spin_orbit_coupling_included": true, "bare_ionisation_energy_eV": 7.95, "bare_electron_affinity_eV": 3.31}, "film": {"formula": "KLaS2", "space_group": "R-3m", "lattice_lengths_A": [4.272, 4.272, 21.785], "face": "(0001)", "cells_in_the_ending": 2, "outer_planes_before_relaxing": "K, S₂ at 2.1 Å", "on_the_relaxed_bare_face": "each element's outermost atom lies at a depth of 0.0 Å for K, 1.7 Å for S and 3.2 Å for La", "note": "The lattice lengths are the unstrained crystal's, and the bare levels the strained film's.", "hse06_gap_eV": 3.45, "r2scan_rvv10_gap_without_spin_orbit_coupling_eV": 2.95, "spin_orbit_coupling_included": true, "bare_ionisation_energy_eV": 3.19, "bare_electron_affinity_eV": -0.26}, "fit": "4 cells of KLaS₂(0001) on 3 of Ga₂O₃(0001), with [2-1-10] along [10-10], in 64.6 Å² and 168 atoms; the film is strained by +1.1% and +1.1% in the plane and −0.9% along its normal", "values": {"valence_offset_eV": 2.01, "conduction_offset_eV": 0.82, "work_of_separation_J_per_m2": 0.67, "shortest_distance_across_A": 2.38, "interface_dipole_eV": -2.74, "alignment": "staggered (type II), with the lower conduction edge in Ga₂O₃ and the higher valence edge in KLaS₂"}, "standard_errors": {}, "definitions": {"valence_offset_eV": "The film's valence edge less the substrate's.", "conduction_offset_eV": "The film's conduction edge less the substrate's.", "work_of_separation_J_per_m2": "The energy to part the interface into two relaxed slabs, with the film still strained.", "shortest_distance_across_A": "The shortest distance between an atom of the substrate and one of the film.", "interface_dipole_eV": "How far joining raises the film's levels against the substrate's, from where a common vacuum level puts them."}, "search": ["the learned potential PET-MAD, with D3's dispersion, relaxed 32 placings, and has a work of separation of 0.72 J/m² for this one", "Ga₂O₃ ends, before relaxing and in one cell of its face, in Ga, O₃ at 0.8 Å, Ga at 1.6 Å, Ga at 2.2 Å", "KLaS₂(0001) is made neutral by a partly filled outer plane, and ends, before relaxing and in 2 cells of its face, in K, S₂ at 2.1 Å"], "other_endings": [], "bonding": "shortest distance across 2.38 Å (S–Ga, the film's atom first); contacts within 1.17 times their covalent radii and 0.7 Å of both atoms' shortest: S–Ga 1.5 per nm² at 2.38 Å, K–O 9.3 per nm² at 2.52–3.14 Å, K–Ga 3.1 per nm² at 3.20–3.24 Å", "structure": {"cell_A": [[0.0, 8.635, 0.0], [-7.478, -4.318, 0.0], [0.0, 0.0, 53.76]], "symbols": "Ga O O O Ga Ga O O O Ga Ga O O O Ga Ga O O O Ga Ga O O O Ga Ga O O O Ga Ga O O O Ga Ga O O O Ga Ga O O O Ga Ga O O O Ga Ga O O O Ga Ga O O O Ga Ga O O O Ga Ga O O O Ga Ga O O O Ga Ga O O O Ga Ga O O O Ga Ga O O O Ga Ga O O O Ga Ga O O O Ga Ga O O O Ga Ga O O O Ga Ga O O O Ga Ga O O O Ga K S S La La S S K K S S La La S S K K S S La La S S K K S S La La S S K K S S La La S S K K S S La La S S K", "substrate_atoms": 120, "positions_from_the_learned_potential_A": [[-4.99, 2.88, 7.36], [-3.22, 2.94, 7.5], [-5.92, 4.38, 7.5], [-0.83, 1.32, 7.5], [-2.49, 1.44, 8.39], [-2.49, 4.32, 8.74], [-1.73, 2.78, 9.74], [-4.03, 1.43, 9.74], [-1.72, 0.11, 9.74], [-4.99, 2.88, 10.59], [-2.49, 1.44, 11.16], [-5.74, 1.57, 11.99], [-3.47, 2.88, 11.99], [-5.74, 4.19, 11.99], [-2.49, 4.32, 12.81], [-4.99, 2.88, 13.4], [-4.23, 1.31, 14.22], [-4.01, 4.32, 14.22], [-1.74, 3.01, 14.22], [-2.49, 1.44, 15.05], [-2.49, 4.32, 15.64], [-3.25, 0.13, 16.46], [-0.98, 1.44, 16.46], [-3.25, 2.75, 16.46], [-4.99, 2.88, 17.29], [-2.49, 1.44, 17.87], [-4.21, 4.21, 18.75], [-6.5, 2.89, 18.73], [-4.23, 1.57, 18.74], [-2.46, 4.28, 19.53], [-4.99, 2.9, 20.11], [-3.26, 3.01, 20.99], [-5.94, 4.33, 21.0], [-0.78, 1.33, 20.97], [-2.49, 1.44, 21.97], [-2.48, 4.29, 22.35], [-1.77, 2.79, 23.24], [-4.08, 1.4, 23.21], [-1.73, 0.05, 23.17], [-4.98, 2.92, 23.38], [-0.0, 2.88, 7.36], [-5.71, -1.38, 7.5], [-0.94, 4.38, 7.5], [-3.32, 5.63, 7.5], [-4.99, 5.76, 8.39], [-4.99, 0.0, 8.74], [-4.22, -1.54, 9.74], [-6.53, -2.88, 9.74], [-4.21, 4.42, 9.74], [-0.0, 2.88, 10.59], [-4.99, -2.88, 11.16], [-0.76, 1.57, 11.99], [-5.97, -1.44, 11.99], [-0.76, 4.19, 11.99], [-4.99, -0.0, 12.81], [-0.0, 2.88, 13.4], [-6.72, -3.01, 14.22], [-6.5, -0.0, 14.22], [-4.23, -1.31, 14.22], [-4.99, 5.76, 15.05], [-4.99, -0.0, 15.64], [-5.74, 4.45, 16.46], [-3.47, 5.76, 16.46], [-5.74, -1.57, 16.46], [-0.0, 2.88, 17.29], [-4.99, 5.76, 17.87], [-6.73, -0.12, 18.72], [-1.51, 2.87, 18.71], [-6.71, -2.75, 18.72], [-5.01, 0.01, 19.53], [-7.48, -1.45, 20.1], [-5.78, -1.32, 20.99], [-0.97, 4.31, 20.97], [-3.24, 5.81, 21.12], [-5.04, -2.86, 22.02], [-5.03, 0.02, 22.31], [-4.3, -1.46, 23.23], [-6.57, -2.95, 23.26], [-4.14, 4.47, 23.22], [-0.01, 2.87, 23.44], [-2.49, 7.2, 7.36], [-0.73, 7.26, 7.5], [-3.43, 0.06, 7.5], [-5.82, 1.32, 7.5], [-0.0, 5.76, 8.39], [-0.0, 0.0, 8.74], [-6.71, 2.78, 9.74], [-1.54, 5.75, 9.74], [-6.7, 0.11, 9.74], [-2.49, -1.44, 10.59], [-0.0, 5.76, 11.16], [-3.25, 5.89, 11.99], [-0.98, 7.2, 11.99], [-3.25, -0.13, 11.99], [-0.0, 8.64, 12.81], [-2.49, 7.2, 13.4], [-1.74, 5.63, 14.22], [-1.51, -0.0, 14.22], [-6.72, 3.01, 14.22], [-0.0, 5.76, 15.05], [-0.0, 8.64, 15.64], [-0.76, 4.45, 16.46], [-5.97, 1.44, 16.46], [-0.76, 7.07, 16.46], [-2.49, 7.2, 17.29], [-0.0, 5.76, 17.87], [-1.72, -0.13, 18.7], [-4.02, -1.42, 18.71], [-1.75, 5.87, 18.72], [-7.47, -4.3, 19.55], [-2.5, -1.42, 20.0], [-0.81, 7.28, 21.0], [-3.43, -0.01, 20.99], [-5.77, 1.34, 20.99], [-0.01, 5.74, 21.94], [-0.03, 0.01, 22.33], [-6.75, 2.82, 23.21], [-1.54, 5.69, 23.2], [-6.66, 0.13, 23.29], [-2.55, 7.12, 22.74], [-0.12, 6.47, 46.4], [-6.39, 4.25, 44.6], [-6.35, -0.0, 44.68], [-1.39, 4.25, 43.17], [-5.11, 2.14, 43.07], [-0.16, 6.41, 41.6], [-0.12, 2.15, 41.6], [-6.37, -0.04, 39.56], [-6.37, 4.28, 39.56], [-5.12, 2.12, 37.48], [-1.38, 4.28, 37.48], [-0.14, 2.12, 35.96], [-0.14, 6.44, 35.96], [-6.37, -0.04, 34.45], [-6.37, 4.28, 34.45], [-1.38, 4.28, 32.36], [-5.12, 2.12, 32.36], [-0.11, 6.46, 30.4], [-0.14, 2.1, 30.38], [-6.35, 4.3, 28.76], [-6.37, -0.05, 28.87], [-1.36, 4.27, 27.44], [-5.15, 2.1, 27.28], [-0.29, 6.32, 25.47], [-3.85, -0.01, 46.4], [-2.65, 2.09, 44.6], [-2.61, 6.48, 44.68], [-5.13, -2.22, 43.17], [-1.37, -0.02, 43.07], [-3.89, -0.07, 41.6], [-3.86, 4.31, 41.6], [-2.63, 6.44, 39.56], [-2.63, 2.12, 39.56], [-1.38, -0.04, 37.48], [-5.12, -2.2, 37.48], [-3.88, 4.28, 35.96], [-3.88, -0.04, 35.96], [-2.63, 6.44, 34.45], [-2.63, 2.12, 34.45], [-5.12, -2.2, 32.36], [-1.38, -0.04, 32.36], [-3.87, -0.02, 30.41], [-3.89, 4.25, 30.39], [-2.62, 2.13, 28.79], [-2.64, 6.41, 28.9], [-5.1, -2.14, 27.44], [-1.39, -0.09, 27.41], [-3.77, -0.02, 25.47]], "relaxed_positions_A": [[-4.99, 2.88, 7.36], [-3.22, 2.94, 7.5], [-5.92, 4.38, 7.5], [-0.83, 1.32, 7.5], [-2.49, 1.44, 8.39], [-2.49, 4.32, 8.74], [-1.73, 2.78, 9.74], [-4.03, 1.43, 9.74], [-1.72, 0.11, 9.74], [-4.99, 2.88, 10.59], [-2.49, 1.44, 11.16], [-5.74, 1.57, 11.99], [-3.47, 2.88, 11.99], [-5.74, 4.19, 11.99], [-2.49, 4.32, 12.81], [-4.99, 2.88, 13.4], [-4.23, 1.31, 14.22], [-4.01, 4.32, 14.22], [-1.74, 3.01, 14.22], [-2.49, 1.44, 15.05], [-2.49, 4.32, 15.64], [-3.25, 0.13, 16.46], [-0.98, 1.44, 16.46], [-3.25, 2.75, 16.46], [-4.99, 2.88, 17.29], [-2.49, 1.44, 17.87], [-4.21, 4.2, 18.72], [-6.51, 2.88, 18.71], [-4.23, 1.56, 18.71], [-2.47, 4.28, 19.55], [-4.99, 2.89, 20.15], [-3.23, 3.0, 20.93], [-5.97, 4.34, 20.93], [-0.78, 1.32, 20.96], [-2.5, 1.43, 21.98], [-2.53, 4.25, 22.36], [-1.77, 2.77, 23.24], [-4.09, 1.44, 23.12], [-1.7, 0.02, 23.15], [-4.96, 2.89, 23.92], [-0.0, 2.88, 7.36], [-5.71, -1.38, 7.5], [-0.94, 4.38, 7.5], [-3.32, 5.63, 7.5], [-4.99, 5.76, 8.39], [-4.99, 0.0, 8.74], [-4.22, -1.54, 9.74], [-6.53, -2.88, 9.74], [-4.21, 4.42, 9.74], [-0.0, 2.88, 10.59], [-4.99, -2.88, 11.16], [-0.76, 1.57, 11.99], [-5.97, -1.44, 11.99], [-0.76, 4.19, 11.99], [-4.99, 0.0, 12.81], [0.0, 2.88, 13.4], [-6.72, -3.01, 14.22], [-6.5, 0.0, 14.22], [-4.23, -1.31, 14.22], [-4.99, 5.76, 15.05], [-4.99, 0.0, 15.64], [-5.74, 4.45, 16.46], [-3.47, 5.76, 16.46], [-5.74, -1.57, 16.46], [0.0, 2.88, 17.29], [-4.99, 5.76, 17.87], [-6.73, -0.13, 18.68], [-1.51, 2.87, 18.69], [-6.72, -2.75, 18.69], [-5.02, 0.0, 19.53], [-7.48, -1.46, 20.11], [-5.77, -1.34, 20.96], [-0.96, 4.3, 20.95], [-3.26, 5.76, 21.05], [-5.03, -2.91, 22.03], [-5.03, 0.03, 22.29], [-4.28, -1.48, 23.16], [-6.58, -2.96, 23.25], [-4.19, 4.39, 23.19], [-0.0, 2.87, 23.42], [-2.49, 7.2, 7.36], [-0.73, 7.26, 7.5], [-3.43, 0.06, 7.5], [-5.82, 1.32, 7.5], [-0.0, 5.76, 8.39], [-0.0, 0.0, 8.74], [-6.71, 2.78, 9.74], [-1.54, 5.75, 9.74], [-6.7, 0.11, 9.74], [-2.49, -1.44, 10.59], [-0.0, 5.76, 11.16], [-3.25, 5.89, 11.99], [-0.98, 7.2, 11.99], [-3.25, -0.13, 11.99], [0.0, 8.64, 12.81], [-2.49, 7.2, 13.4], [-1.74, 5.63, 14.22], [-1.51, 0.0, 14.22], [-6.72, 3.01, 14.22], [0.0, 5.76, 15.05], [0.0, 8.64, 15.64], [-0.76, 4.45, 16.46], [-5.97, 1.44, 16.46], [-0.76, 7.07, 16.46], [-2.49, 7.2, 17.29], [0.0, 5.76, 17.87], [-1.71, -0.14, 18.68], [-4.02, -1.42, 18.68], [-1.76, 5.86, 18.69], [-7.46, -4.3, 19.55], [-2.5, -1.43, 19.96], [-0.82, 7.26, 20.98], [-3.4, -0.03, 20.98], [-5.77, 1.29, 20.91], [0.01, 5.73, 21.94], [0.01, -0.03, 22.33], [-6.66, 2.8, 23.13], [-1.57, 5.68, 23.13], [-6.66, 0.12, 23.26], [-2.55, 7.12, 22.62], [-0.05, 6.65, 46.06], [-6.32, 4.44, 44.26], [-6.28, 0.19, 44.34], [-1.33, 4.44, 42.83], [-5.05, 2.32, 42.73], [-0.09, 6.59, 41.26], [-0.06, 2.33, 41.27], [-6.3, 0.15, 39.22], [-6.3, 4.46, 39.22], [-5.06, 2.3, 37.14], [-1.32, 4.46, 37.14], [-0.07, 2.3, 35.62], [-0.07, 6.62, 35.62], [-6.31, 0.15, 34.11], [-6.31, 4.46, 34.11], [-1.32, 4.46, 32.02], [-5.06, 2.3, 32.02], [0.02, 6.65, 29.94], [-0.08, 2.3, 29.93], [-6.28, 4.52, 28.32], [-6.35, 0.08, 28.46], [-1.32, 4.45, 27.1], [-5.02, 2.57, 26.27], [-0.46, 6.53, 25.23], [-3.79, 0.18, 46.06], [-2.58, 2.28, 44.26], [-2.54, 6.66, 44.34], [-5.07, -2.04, 42.83], [-1.31, 0.17, 42.73], [-3.83, 0.12, 41.26], [-3.8, 4.49, 41.27], [-2.57, 6.62, 39.22], [-2.57, 2.3, 39.22], [-1.32, 0.15, 37.14], [-5.06, -2.01, 37.14], [-3.81, 4.46, 35.62], [-3.81, 0.15, 35.62], [-2.57, 6.62, 34.11], [-2.57, 2.3, 34.11], [-5.06, -2.01, 32.02], [-1.32, 0.15, 32.02], [-3.84, 0.22, 29.96], [-3.86, 4.4, 29.96], [-2.54, 2.33, 28.38], [-2.58, 6.6, 28.57], [-5.01, -1.96, 27.07], [-1.33, 0.12, 27.1], [-3.64, 0.01, 25.22]], "largest_force_eV_per_A": 0.076}, "notes_on_the_results": {"warnings": ["KLaS₂'s bare levels, and so the dipole, are those of its partly filled plane, and may be far from a real surface's. So may the line-up, where the crystals hardly bond.", "The joined cell has rearranged, moving an atom of Ga in Ga₂O₃ by 1.4 Å, and another search could end elsewhere."]}, "run_times": ["structure search with the learned potential PET-MAD and D3 (168 atoms): 425 s on 16 vCPUs (AMD EPYC).", "r²SCAN+rVV10 potentials and edges of a bulk crystal in our DFT code, 2 runs (4 to 10 atoms): 5 to 7 s each on 16 vCPUs (AMD EPYC).", "HSE06 band edges of a bulk crystal in our DFT code, 2 runs (4 to 10 atoms): 7 to 8 s each on 16 vCPUs (AMD EPYC).", "r²SCAN+rVV10 relaxation of a slab in our DFT code, 3 runs (48 to 168 atoms): 51 to 637 s each on 16 vCPUs (AMD EPYC, Intel Xeon).", "r²SCAN+rVV10 single point of a slab in our DFT code, 3 runs (48 to 168 atoms): 80 to 563 s each on 16 vCPUs (Intel Xeon)."]}